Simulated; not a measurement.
{"formula": "Sc4MnGe8", "space_group": "Pmm2", "property": "Bader charges", "method": {"name": "r²SCAN, with Bader's analysis of the density", "program": "our DFT code", "known_error": "In our tests on over 100 crystals, our DFT code's and VASP's mean charges of an element differed by 0.01 e in the median, and by about 0.3 e at most, in perchlorates, where our DFT code's match a calculation with all the electrons."}, "notes": ["Sites are numbered by element in the order of the structure's list, and are given only where an element's atoms differ by 0.05 e or more.", "A Bader charge is not an oxidation state: in a salt it's usually smaller, and in an alloy it also counts how the atoms share the space.", "Our own script averages the atoms' charges, and gives any maximum of the density on a bond between two like atoms of a non-metal or metalloid to those atoms.", "Electrons between the atoms, as in an electride, count as an atom's unless the density has a maximum there.", "The remaining notes are on the crystal's structure and ground state.", "r²SCAN can give a metal moments that are too large, or that the real one lacks, and can choose the wrong order."], "caution": "The crystal's structure or ground state is in some doubt; see the notes after the results.", "values": {"mean_charges_e": {"Sc": 1.51, "Mn": 0.15, "Ge": -0.78}, "charges_of_unlike_sites_e": {"Sc1": 1.51, "Sc2": 1.49, "Sc3": 1.56, "Sc4": 1.5, "Sc5": 1.51, "Sc6": 1.52, "Ge1": -0.91, "Ge2": -0.58, "Ge3": -0.56, "Ge4": -0.91, "Ge5": -1.0, "Ge6": -0.58, "Ge7": -0.67, "Ge8": -0.87, "Ge9": -0.83, "Ge10": -0.6, "Ge11": -0.56, "Ge12": -1.18}, "mean_basin_volumes_Å3": {"Sc": 11.6, "Mn": 14.9, "Ge": 21.9}}, "structure": {"cell": {"a": 7.799, "b": 3.813, "c": 15.899}, "sites": [["Sc", "1a", 0, 0, 0.9741], ["Sc", "1b", 0, 0.5, 0.7823], ["Sc", "1c", 0.5, 0, 0], ["Sc", "1d", 0.5, 0.5, 0.7814], ["Sc", "2e", 0.249, 0, 0.5043], ["Sc", "2f", 0.254, 0.5, 0.3057], ["Mn", "2f", 0.218, 0.5, 0.0761], ["Ge", "1a", 0, 0, 0.3566], ["Ge", "1a", 0, 0, 0.641], ["Ge", "1b", 0, 0.5, 0.1842], ["Ge", "1b", 0, 0.5, 0.4614], ["Ge", "1c", 0.5, 0, 0.3571], ["Ge", "1c", 0.5, 0, 0.639], ["Ge", "1d", 0.5, 0.5, 0.1569], ["Ge", "1d", 0.5, 0.5, 0.4622], ["Ge", "2e", 0.252, 0, 0.8224], ["Ge", "2e", 0.2565, 0, 0.1728], ["Ge", "2f", 0.2502, 0.5, 0.646], ["Ge", "2f", 0.2586, 0.5, 0.9267]], "relaxed_in": "r²SCAN", "starting_structure": "a guess, made by putting other elements into a known structure and scaling its cell"}, "ground_state": {"method": "r²SCAN", "program": "our DFT code", "energy_above_hull_meV_per_atom": 88, "magnetic_order": "antiferromagnetic"}, "notes_on_the_results": {"notes": ["The remaining notes are on the crystal's structure and ground state.", "The crystal's relaxation began in space group Pmm2 with 13 atoms in the primitive cell, and didn't keep that symmetry.", "Against the structure on which the magnetic orders were first compared, the lowest one's relaxation shifts atoms by up to 0.25 Å."]}, "run_times": {"this_property": ["Our DFT code, r²SCAN single point with Bader charges (52 atoms, 112 k-points, spin-polarised): 12 min on 16 vCPUs (Intel Xeon)."]}}